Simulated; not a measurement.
{"series": "On bare wurtzite ZnO(10-10), a compound of C hands one Cl to one Zn atom, while the rest of it bonds to an O atom", "what_changes": "the ligands that stay", "about": "These values are gathered from the members' own records, and the series may have further members that aren't given here. A pair of members is compared in the methods that have both. The methods disagree on it if two put it in opposite orders, each by more than any stated margin, and it's otherwise too close to tell if one is within that margin. Signs are counted likewise. A percentage is null where the mean size is within the margin. Agreement between methods doesn't show that they're right.", "quantities": [{"quantity": "the barrier from the lowest earlier minimum on the surface to the saddle, in eV", "methods_and_checks": ["A model of a step in thermal atomic layer etching. Materials and reagents are varied systematically, so this pair needn't be a known or workable etch. A star marks what is bound to the surface. Each gas is the one written molecule, though some would condense or form dimers, as those of Al and Ga do strongly. Plane-wave PAW DFT on slabs in the DFT code, with no zero-point terms. A learned potential proposed the structures, r²SCAN+rVV10 converged them, and any other method is a single point on those. This sort of step hasn't been checked against measurements on surfaces. RPBE has no dispersion term, so can put a state that dispersion binds, as it does a large adsorbed molecule, far too high. The methods' agreement is therefore also counted without it. A search with twice the effort and another seed led DFT to a highest saddle or a product over 0.1 eV lower in 8 of 28 repeated cases (by up to 1.19 eV), and to another sort of outcome in 3. On bare oxides alone, it found a lower one in 4 of 7. Products in which the halogen has also taken the site of one of the surface's O weren't sought, so the series leave out the few that turned up. "], "members": [{"member": "CCl₄", "note": "O* + CCl₄ → O–CCl₃* + Cl*. C goes to a bridging O of the same Zn atom. Other bonds have also changed by the path's end. Its own record lists a doubt.", "r²SCAN+rVV10": 0.8, "HSE06-D3(BJ)": 1.11, "rev-vdW-DF2": 0.74, "RPBE": 0.75}, {"member": "CH₃COCl", "note": "O* + CH₃COCl → O–CO(CH₃)* + Cl*. C goes to a bridging O that isn't bonded to that Zn atom. A path with no barrier was found."}, {"member": "COCl₂", "note": "O* + COCl₂ → O–COCl* + Cl*. C goes to a bridging O of the same Zn atom.", "r²SCAN+rVV10": 0.06, "HSE06-D3(BJ)": 0.09, "rev-vdW-DF2": 0.05, "RPBE": 0.18, "ωB97M-V": 0.11}], "agreement": {"margin": 0.03, "all methods but RPBE": {"on_each_member's_sign": {"agree": 2, "disagree": 0}, "on_each_pair's_order": {"agree": 1, "disagree": 0}}, "all methods": {"on_each_member's_sign": {"agree": 2, "disagree": 0}, "on_each_pair's_order": {"agree": 1, "disagree": 0}}, "HSE06-D3(BJ) against r²SCAN+rVV10": {"on_each_member's_sign": {"agree": 2, "disagree": 0}, "on_each_pair's_order": {"agree": 1, "disagree": 0}, "mean_difference": 0.17, "mean_absolute_difference_as_percent_of_the_mean_size": 39.5, "mean_absolute_difference_in_changes_between_members_as_percent_of_their_mean_size": 37.8}, "rev-vdW-DF2 against r²SCAN+rVV10": {"on_each_member's_sign": {"agree": 2, "disagree": 0}, "on_each_pair's_order": {"agree": 1, "disagree": 0}, "mean_difference": -0.035, "mean_absolute_difference_as_percent_of_the_mean_size": 8.1, "mean_absolute_difference_in_changes_between_members_as_percent_of_their_mean_size": 6.8}, "RPBE against r²SCAN+rVV10": {"on_each_member's_sign": {"agree": 2, "disagree": 0}, "on_each_pair's_order": {"agree": 1, "disagree": 0}, "mean_difference": 0.035, "mean_absolute_difference_as_percent_of_the_mean_size": 19.8, "mean_absolute_difference_in_changes_between_members_as_percent_of_their_mean_size": 23.0}}}, {"quantity": "the largest rise on the whole way from the reactants to the products, any desorption included, in eV", "methods_and_checks": ["A model of a step in thermal atomic layer etching. Materials and reagents are varied systematically, so this pair needn't be a known or workable etch. A star marks what is bound to the surface. Each gas is the one written molecule, though some would condense or form dimers, as those of Al and Ga do strongly. Plane-wave PAW DFT on slabs in the DFT code, with no zero-point terms. A learned potential proposed the structures, r²SCAN+rVV10 converged them, and any other method is a single point on those. This sort of step hasn't been checked against measurements on surfaces. RPBE has no dispersion term, so can put a state that dispersion binds, as it does a large adsorbed molecule, far too high. The methods' agreement is therefore also counted without it. A search with twice the effort and another seed led DFT to a highest saddle or a product over 0.1 eV lower in 8 of 28 repeated cases (by up to 1.19 eV), and to another sort of outcome in 3. On bare oxides alone, it found a lower one in 4 of 7. Products in which the halogen has also taken the site of one of the surface's O weren't sought, so the series leave out the few that turned up. "], "members": [{"member": "CCl₄", "note": "O* + CCl₄ → O–CCl₃* + Cl*. C goes to a bridging O of the same Zn atom. Other bonds have also changed by the path's end. Its own record lists a doubt.", "r²SCAN+rVV10": 0.8, "HSE06-D3(BJ)": 1.11, "rev-vdW-DF2": 0.74, "RPBE": 0.92}, {"member": "CH₃COCl", "note": "O* + CH₃COCl → O–CO(CH₃)* + Cl*. C goes to a bridging O that isn't bonded to that Zn atom. A path with no barrier was found. The rise from the adsorbed complex is unknown."}, {"member": "COCl₂", "note": "O* + COCl₂ → O–COCl* + Cl*. C goes to a bridging O of the same Zn atom.", "r²SCAN+rVV10": 0.06, "HSE06-D3(BJ)": 0.09, "rev-vdW-DF2": 0.05, "RPBE": 0.29, "ωB97M-V": 0.11}], "agreement": {"margin": 0.03, "all methods but RPBE": {"on_each_member's_sign": {"agree": 2, "disagree": 0}, "on_each_pair's_order": {"agree": 1, "disagree": 0}}, "all methods": {"on_each_member's_sign": {"agree": 2, "disagree": 0}, "on_each_pair's_order": {"agree": 1, "disagree": 0}}, "HSE06-D3(BJ) against r²SCAN+rVV10": {"on_each_member's_sign": {"agree": 2, "disagree": 0}, "on_each_pair's_order": {"agree": 1, "disagree": 0}, "mean_difference": 0.17, "mean_absolute_difference_as_percent_of_the_mean_size": 39.5, "mean_absolute_difference_in_changes_between_members_as_percent_of_their_mean_size": 37.8}, "rev-vdW-DF2 against r²SCAN+rVV10": {"on_each_member's_sign": {"agree": 2, "disagree": 0}, "on_each_pair's_order": {"agree": 1, "disagree": 0}, "mean_difference": -0.035, "mean_absolute_difference_as_percent_of_the_mean_size": 8.1, "mean_absolute_difference_in_changes_between_members_as_percent_of_their_mean_size": 6.8}, "RPBE against r²SCAN+rVV10": {"on_each_member's_sign": {"agree": 2, "disagree": 0}, "on_each_pair's_order": {"agree": 1, "disagree": 0}, "mean_difference": 0.175, "mean_absolute_difference_as_percent_of_the_mean_size": 40.7, "mean_absolute_difference_in_changes_between_members_as_percent_of_their_mean_size": 14.9}}}, {"quantity": "the saddle's energy from the gas, in eV", "methods_and_checks": ["A model of a step in thermal atomic layer etching. Materials and reagents are varied systematically, so this pair needn't be a known or workable etch. A star marks what is bound to the surface. Each gas is the one written molecule, though some would condense or form dimers, as those of Al and Ga do strongly. Plane-wave PAW DFT on slabs in the DFT code, with no zero-point terms. A learned potential proposed the structures, r²SCAN+rVV10 converged them, and any other method is a single point on those. This sort of step hasn't been checked against measurements on surfaces. RPBE has no dispersion term, so can put a state that dispersion binds, as it does a large adsorbed molecule, far too high. The methods' agreement is therefore also counted without it. A search with twice the effort and another seed led DFT to a highest saddle or a product over 0.1 eV lower in 8 of 28 repeated cases (by up to 1.19 eV), and to another sort of outcome in 3. On bare oxides alone, it found a lower one in 4 of 7. Products in which the halogen has also taken the site of one of the surface's O weren't sought, so the series leave out the few that turned up. "], "members": [{"member": "CCl₄", "note": "O* + CCl₄ → O–CCl₃* + Cl*. C goes to a bridging O of the same Zn atom. Other bonds have also changed by the path's end. Its own record lists a doubt.", "r²SCAN+rVV10": -0.02, "HSE06-D3(BJ)": 0.32, "rev-vdW-DF2": 0.09, "RPBE": 0.92}, {"member": "CH₃COCl", "note": "O* + CH₃COCl → O–CO(CH₃)* + Cl*. C goes to a bridging O that isn't bonded to that Zn atom. A path with no barrier was found."}, {"member": "COCl₂", "note": "O* + COCl₂ → O–COCl* + Cl*. C goes to a bridging O of the same Zn atom.", "r²SCAN+rVV10": -0.78, "HSE06-D3(BJ)": -0.7, "rev-vdW-DF2": -0.58, "RPBE": 0.29, "ωB97M-V": -0.72}], "agreement": {"margin": 0.03, "all methods but RPBE": {"on_each_member's_sign": {"agree": 1, "disagree": 0, "too_close_to_tell": 1}, "on_each_pair's_order": {"agree": 1, "disagree": 0}}, "all methods": {"on_each_member's_sign": {"agree": 0, "disagree": 1, "too_close_to_tell": 1}, "on_each_pair's_order": {"agree": 1, "disagree": 0}}, "HSE06-D3(BJ) against r²SCAN+rVV10": {"on_each_member's_sign": {"agree": 1, "disagree": 0, "too_close_to_tell": 1}, "on_each_pair's_order": {"agree": 1, "disagree": 0}, "mean_difference": 0.21, "mean_absolute_difference_as_percent_of_the_mean_size": 52.5, "mean_absolute_difference_in_changes_between_members_as_percent_of_their_mean_size": 34.2}, "rev-vdW-DF2 against r²SCAN+rVV10": {"on_each_member's_sign": {"agree": 1, "disagree": 0, "too_close_to_tell": 1}, "on_each_pair's_order": {"agree": 1, "disagree": 0}, "mean_difference": 0.155, "mean_absolute_difference_as_percent_of_the_mean_size": 38.8, "mean_absolute_difference_in_changes_between_members_as_percent_of_their_mean_size": 11.8}, "RPBE against r²SCAN+rVV10": {"on_each_member's_sign": {"agree": 0, "disagree": 1, "too_close_to_tell": 1}, "on_each_pair's_order": {"agree": 1, "disagree": 0}, "mean_difference": 1.01, "mean_absolute_difference_as_percent_of_the_mean_size": 251.3, "mean_absolute_difference_in_changes_between_members_as_percent_of_their_mean_size": 17.1}}}, {"quantity": "the adsorption energy, in eV", "methods_and_checks": ["A model of a step in thermal atomic layer etching. Materials and reagents are varied systematically, so this pair needn't be a known or workable etch. A star marks what is bound to the surface. Each gas is the one written molecule, though some would condense or form dimers, as those of Al and Ga do strongly. Plane-wave PAW DFT on slabs in the DFT code, with no zero-point terms. A learned potential proposed the structures, r²SCAN+rVV10 converged them, and any other method is a single point on those. This sort of step hasn't been checked against measurements on surfaces. RPBE has no dispersion term, so can put a state that dispersion binds, as it does a large adsorbed molecule, far too high. The methods' agreement is therefore also counted without it. A search with twice the effort and another seed led DFT to a highest saddle or a product over 0.1 eV lower in 8 of 28 repeated cases (by up to 1.19 eV), and to another sort of outcome in 3. On bare oxides alone, it found a lower one in 4 of 7. Products in which the halogen has also taken the site of one of the surface's O weren't sought, so the series leave out the few that turned up. "], "members": [{"member": "CCl₄", "note": "O* + CCl₄ → O–CCl₃* + Cl*. Its own record lists a doubt.", "r²SCAN+rVV10": -0.82, "HSE06-D3(BJ)": -0.79, "rev-vdW-DF2": -0.65, "RPBE": 0.17}, {"member": "CH₃COCl", "note": "O* + CH₃COCl → O–CO(CH₃)* + Cl*.", "r²SCAN+rVV10": -1.02, "HSE06-D3(BJ)": -0.91, "rev-vdW-DF2": -0.78, "RPBE": 0.05, "ωB97M-V": -0.97}, {"member": "COCl₂", "note": "O* + COCl₂ → O–COCl* + Cl*.", "r²SCAN+rVV10": -0.83, "HSE06-D3(BJ)": -0.78, "rev-vdW-DF2": -0.64, "RPBE": 0.11, "ωB97M-V": -0.83}], "agreement": {"margin": 0.03, "all methods but RPBE": {"on_each_member's_sign": {"agree": 3, "disagree": 0}, "on_each_pair's_order": {"agree": 2, "disagree": 0, "too_close_to_tell": 1}}, "all methods": {"on_each_member's_sign": {"agree": 0, "disagree": 3}, "on_each_pair's_order": {"agree": 2, "disagree": 0, "too_close_to_tell": 1}}, "HSE06-D3(BJ) against r²SCAN+rVV10": {"on_each_member's_sign": {"agree": 3, "disagree": 0}, "on_each_pair's_order": {"agree": 2, "disagree": 0, "too_close_to_tell": 1}, "mean_difference": 0.0633, "mean_absolute_difference_as_percent_of_the_mean_size": 7.1, "mean_absolute_difference_in_changes_between_members_as_percent_of_their_mean_size": 40.0}, "rev-vdW-DF2 against r²SCAN+rVV10": {"on_each_member's_sign": {"agree": 3, "disagree": 0}, "on_each_pair's_order": {"agree": 2, "disagree": 0, "too_close_to_tell": 1}, "mean_difference": 0.2, "mean_absolute_difference_as_percent_of_the_mean_size": 22.5, "mean_absolute_difference_in_changes_between_members_as_percent_of_their_mean_size": 35.0}, "ωB97M-V against r²SCAN+rVV10": {"on_each_member's_sign": {"agree": 2, "disagree": 0}, "on_each_pair's_order": {"agree": 1, "disagree": 0}, "mean_difference": 0.025, "mean_absolute_difference_as_percent_of_the_mean_size": 2.7, "mean_absolute_difference_in_changes_between_members_as_percent_of_their_mean_size": 26.3}, "RPBE against r²SCAN+rVV10": {"on_each_member's_sign": {"agree": 0, "disagree": 3}, "on_each_pair's_order": {"agree": 2, "disagree": 0, "too_close_to_tell": 1}, "mean_difference": 1.0, "mean_absolute_difference_as_percent_of_the_mean_size": 112.4, "mean_absolute_difference_in_changes_between_members_as_percent_of_their_mean_size": 65.0}}}, {"quantity": "the reaction energy, in eV", "methods_and_checks": ["A model of a step in thermal atomic layer etching. Materials and reagents are varied systematically, so this pair needn't be a known or workable etch. A star marks what is bound to the surface. Each gas is the one written molecule, though some would condense or form dimers, as those of Al and Ga do strongly. Plane-wave PAW DFT on slabs in the DFT code, with no zero-point terms. A learned potential proposed the structures, r²SCAN+rVV10 converged them, and any other method is a single point on those. This sort of step hasn't been checked against measurements on surfaces. RPBE has no dispersion term, so can put a state that dispersion binds, as it does a large adsorbed molecule, far too high. The methods' agreement is therefore also counted without it. A search with twice the effort and another seed led DFT to a highest saddle or a product over 0.1 eV lower in 8 of 28 repeated cases (by up to 1.19 eV), and to another sort of outcome in 3. On bare oxides alone, it found a lower one in 4 of 7. Products in which the halogen has also taken the site of one of the surface's O weren't sought, so the series leave out the few that turned up. "], "members": [{"member": "CCl₄", "note": "O* + CCl₄ → O–CCl₃* + Cl*. Other bonds changed too, so its value isn't this step's."}, {"member": "CH₃COCl", "note": "O* + CH₃COCl → O–CO(CH₃)* + Cl*. It's to the lowest product that was found, and not the path's own.", "r²SCAN+rVV10": -3.07, "HSE06-D3(BJ)": -3.11, "rev-vdW-DF2": -2.71, "RPBE": -1.89, "ωB97M-V": -3.24}, {"member": "COCl₂", "note": "O* + COCl₂ → O–COCl* + Cl*.", "r²SCAN+rVV10": -3.1, "HSE06-D3(BJ)": -3.14, "rev-vdW-DF2": -2.72, "RPBE": -1.97, "ωB97M-V": -3.25}], "agreement": {"margin": 0.03, "all methods but RPBE": {"on_each_member's_sign": {"agree": 2, "disagree": 0}, "on_each_pair's_order": {"agree": 0, "disagree": 0, "too_close_to_tell": 1}}, "all methods": {"on_each_member's_sign": {"agree": 2, "disagree": 0}, "on_each_pair's_order": {"agree": 0, "disagree": 0, "too_close_to_tell": 1}}, "HSE06-D3(BJ) against r²SCAN+rVV10": {"on_each_member's_sign": {"agree": 2, "disagree": 0}, "on_each_pair's_order": {"agree": 0, "disagree": 0, "too_close_to_tell": 1}, "mean_difference": -0.04, "mean_absolute_difference_as_percent_of_the_mean_size": 1.3, "mean_absolute_difference_in_changes_between_members_as_percent_of_their_mean_size": 0.0}, "rev-vdW-DF2 against r²SCAN+rVV10": {"on_each_member's_sign": {"agree": 2, "disagree": 0}, "on_each_pair's_order": {"agree": 0, "disagree": 0, "too_close_to_tell": 1}, "mean_difference": 0.37, "mean_absolute_difference_as_percent_of_the_mean_size": 12.0, "mean_absolute_difference_in_changes_between_members_as_percent_of_their_mean_size": 66.7}, "ωB97M-V against r²SCAN+rVV10": {"on_each_member's_sign": {"agree": 2, "disagree": 0}, "on_each_pair's_order": {"agree": 0, "disagree": 0, "too_close_to_tell": 1}, "mean_difference": -0.16, "mean_absolute_difference_as_percent_of_the_mean_size": 5.2, "mean_absolute_difference_in_changes_between_members_as_percent_of_their_mean_size": 66.7}, "RPBE against r²SCAN+rVV10": {"on_each_member's_sign": {"agree": 2, "disagree": 0}, "on_each_pair's_order": {"agree": 0, "disagree": 0, "too_close_to_tell": 1}, "mean_difference": 1.16, "mean_absolute_difference_as_percent_of_the_mean_size": 37.4, "mean_absolute_difference_in_changes_between_members_as_percent_of_their_mean_size": 166.7}}}]}